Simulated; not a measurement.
{"formula": "Ni8RhSe8", "space_group": "Fm-3m", "property": "Bader charges", "method": {"name": "r²SCAN, with Bader's analysis of the density", "program": "our DFT code", "known_error": "In our tests on over 100 crystals, our DFT code's and VASP's mean charges of an element differed by 0.01 e in the median, and by about 0.3 e at most, in perchlorates, where our DFT code's match a calculation with all the electrons."}, "notes": ["A Bader charge is not an oxidation state: in a salt it's usually smaller, and in an alloy it also counts how the atoms share the space.", "Our own script averages the atoms' charges, and gives any maximum of the density on a bond between two like atoms of a non-metal or metalloid to those atoms.", "Electrons between the atoms, as in an electride, count as an atom's unless the density has a maximum there."], "caution": "The crystal's structure or ground state is in some doubt; see the notes after the results.", "values": {"mean_charges_e": {"Ni": 0.34, "Rh": 0.27, "Se": -0.38}, "mean_basin_volumes_Å3": {"Ni": 12.3, "Rh": 16.5, "Se": 21.8}}, "structure": {"cell": {"a": 10.498}, "sites": [["Ni", "32f", 0.3762, 0.3762, 0.3762], ["Rh", "4a", 0, 0, 0], ["Se", "8c", 0.25, 0.25, 0.25], ["Se", "24e", 0.2408, 0, 0]], "relaxed_in": "r²SCAN", "starting_structure": "a guess, made by putting other elements into another crystal's structure, and relaxing or resizing it with learned potentials"}, "ground_state": {"method": "r²SCAN", "program": "our DFT code", "energy_above_hull_meV_per_atom": 8, "magnetic_order": "ferromagnetic", "kind_of_order_is_decided_in_this_method": false}, "notes_on_the_results": {"notes": ["The remaining notes are on the crystal's structure and ground state.", "The magnetic order is undecided, since the lowest states are too close to rank with confidence. DFT often gives a metal weak moments that the real one lacks, so this one's may not be real."]}, "run_times": {"this_property": ["Our DFT code, r²SCAN single point with Bader charges (17 atoms, 432 k-points, spin-polarised): 33 s on 16 vCPUs (AMD EPYC)."]}}